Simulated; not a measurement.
{"series": "Pairs of Be on a site of In with a defect on a site of In in zinc-blende InP, at the charge 0", "what_changes": "the partner", "about": "These values are gathered from the members' own records, and the series may have further members that aren't given here. A pair of members is compared in the methods that have both. The methods disagree on it if two put it in opposite orders, each by more than any stated margin, and it's otherwise too close to tell if one is within that margin. Signs are counted likewise. A percentage is null where the mean size is within the margin. Agreement between methods doesn't show that they're right.", "quantities": [{"quantity": "the relaxation volume, in Å³", "methods_and_checks": ["Plane-wave PAW DFT, from supercells' stresses, with each method on its own lattice. Against measurements, and as a share of their mean size, HSE06 missed the volumes of 12 dopants in Si, Ge, GaAs and diamond by 20% on average, the pressure shifts of 16 levels in Si, Ge, GaAs and InP by 19%, and the traceless dipoles of 6 defects in Si and diamond by 26%, with every clear sign right. Most of those levels' shifts are largely the band's own. No other host was checked, and so no oxide or nitride."], "members": [{"member": "Mg on a site of In", "HSE06": -10.5, "DD-r²SCAN": -11.0, "r²SCAN": -11.7}, {"member": "P on a site of In", "HSE06": -36.5, "DD-r²SCAN": -35.4, "r²SCAN": -35.9}, {"member": "Si on a site of In", "HSE06": -41.7, "DD-r²SCAN": -40.6, "r²SCAN": -41.4}, {"member": "Sn on a site of In", "HSE06": -25.1, "DD-r²SCAN": -24.2, "r²SCAN": -24.6}], "agreement": {"margin": 0.7, "all methods": {"on_each_member's_sign": {"agree": 4, "disagree": 0}, "on_each_pair's_order": {"agree": 6, "disagree": 0}}, "DD-r²SCAN against HSE06": {"on_each_member's_sign": {"agree": 4, "disagree": 0}, "on_each_pair's_order": {"agree": 6, "disagree": 0}, "mean_difference": 0.65, "mean_absolute_difference_as_percent_of_the_mean_size": 3.2, "mean_absolute_difference_in_changes_between_members_as_percent_of_their_mean_size": 4.8}, "r²SCAN against HSE06": {"on_each_member's_sign": {"agree": 4, "disagree": 0}, "on_each_pair's_order": {"agree": 6, "disagree": 0}, "mean_difference": 0.05, "mean_absolute_difference_as_percent_of_the_mean_size": 2.3, "mean_absolute_difference_in_changes_between_members_as_percent_of_their_mean_size": 5.3}}}]}